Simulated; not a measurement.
{"formula": "K2CdPt2O6", "space_group": "C2/m", "property": "elastic stiffness", "method": {"name": "r²SCAN, from the stresses under strains of about 1% with the atoms relaxed, at 0 K", "program": "dft", "known_error": "In our tests of r²SCAN on semiconductors and insulators without moments, the bulk modulus was typically 6% from the measured one (167 crystals), and the shear modulus 4%, mostly too high (57)."}, "notes": ["The constants are the independent ones, in Voigt's notation, with x along a and y in the plane of a and b.", "The first three moduli are a polycrystal's, as Hill's means of Reuss's and Voigt's bounds, and they give the sound speeds and the Debye temperature. The hydrostatic bulk modulus is a single crystal's, in the limit of zero pressure. The minimum conductivity is Cahill's estimate of what vibrations alone would carry in the same solid fully disordered, at high temperature, and isn't the crystal's.", "An elastically stable crystal can still have unstable vibrations.", "The values leave out spin–orbit coupling.", "The remaining notes are on the crystal's structure and ground state.", "The gap of an oxide of Zn, Cd, In or tetravalent Sn in r²SCAN is often half the real one."], "structure": {"cell": {"a": 5.5, "b": 9.697, "c": 6.289, "beta": 106.25}, "sites": [["K", "4g", 0, 0.1616, 0], ["Cd", "2c", 0, 0, 0.5], ["Pt", "4h", 0, 0.3343, 0.5], ["O", "4i", 0.3072, 0, 0.3254], ["O", "8j", 0.2327, 0.1817, 0.6718]], "relaxed_in": "r²SCAN", "starting_structure": "a guess, made by putting other elements into another crystal's structure, and relaxing or resizing it with learned potentials"}, "values": {"bulk_modulus_GPa": 86.9, "shear_modulus_GPa": 39.3, "young_modulus_GPa": 102, "poisson_ratio": 0.3, "elastically_stable": true, "elastic_constants_GPa": {"C11": 187, "C12": 79.1, "C13": 43.0, "C22": 201, "C23": 45.8, "C33": 107, "C44": 27.4, "C55": 26.4, "C66": 56.5, "C15": -9.8, "C25": 15.8, "C35": 2.7, "C46": 12.4}, "density_g_per_cm3": 6.98, "hydrostatic_bulk_modulus_GPa": 81.4, "bulk_modulus_bounds_GPa": [81.4, 92.3], "shear_modulus_bounds_GPa": [34.7, 43.9], "universal_anisotropy_index": 1.5, "bulk_over_shear_modulus": 2.21, "young_moduli_along_x_y_z_GPa": [139, 147, 92.5], "linear_compressibilities_along_x_y_z_per_TPa": [2.6, 2.38, 7.31], "longitudinal_sound_speed_km_per_s": 4.47, "transverse_sound_speed_km_per_s": 2.37, "mean_sound_speed_km_per_s": 2.65, "debye_temperature_K": 323, "minimum_lattice_thermal_conductivity_W_per_m_K": 0.86}, "ground_state": {"method": "r²SCAN", "program": "dft", "energy_above_hull_meV_per_atom": 0, "magnetic_order": "none"}, "run_times": {"this_property": ["r²SCAN relaxation in a fixed cell for the elastic constants, 9 runs (11 atoms, 108 k-points): from 5 s (1 step) to 19 s (5 steps) on 16 vCPUs (Intel Xeon), summing to 2.0 min."]}}